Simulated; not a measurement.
{"property": "segregation of a dopant, solute or vacancy to a planar fault", "host": "CdTe", "host_structure": "zinc-blende", "fault": "coherent twin boundary on (1 1 1)", "guest": "I on a site of Te, at a charge of +1", "series": ["Guests on sites of Te at the coherent twin boundary on (1 1 1) in zinc-blende CdTe"], "definition": "A segregation energy is that of the cell with the guest at a site, less that with it at the reference, 9.0 Å from the fault's middle. A negative one means that the fault binds the guest. The twin is a rotated one, which keeps the crystal's polarity. The cell has a uniform background of opposite charge, and no free carriers. The record is for this charge alone, which needn't be the stable one. The fault is polar: in r²SCAN an electron's potential energy steps by +0.008 eV across it, as the height rises towards the cation face. So a positive guest lies 0.008 eV higher anywhere below the fault, until free carriers screen the step. Its energies are shifted to count from the crystal on the other side, with the repeated cell's own field taken out. Every method takes r²SCAN's step, so they agree more than they otherwise would.", "method": "r²SCAN, with plane waves and PAW, in a fixed periodic cell of 240 sites, in which the faults lie 19 Å apart and the guest 16.1 Å from its images. The learned potential PET-MAD, which knows no charge, relaxed 20 starts, with the guest or its neighbours pushed off each site. r²SCAN relaxed every atom, from each ideal site, shaken and without symmetry. The plane waves faded out smoothly about a cutoff of 390 eV, with Gaussian smearing of 0.01 eV, and energies are taken to zero width. The k-mesh was 2×2×1, shifted off Γ. The DFT code's search for lower electronic states ran on each final structure, and included magnetic ones. HSE06 and PBEsol repeated the main sites as single points on r²SCAN's structures, at 300 and 300 eV. The structures were scaled by 0.990 for PBEsol, which brings the pure host to that functional's own volume. There is no spin–orbit coupling, and no vibration or temperature. Neighbours are listed out to 3.46 Å, or to 1.22 times the nearest one's distance if that is more.", "known_errors": "No segregation energy has been checked against a measurement. Wider or longer cells moved ten guests' energies by 0.003 eV (3%) on average, and at most by 0.019. A search with about three times the starts, and harder shakes, changed one of 32 cases drawn at random by over 0.01 eV: an interstitial H, by 0.08. None of those guests had a lone pair.", "segregation_energy_on_the_site_nearest_the_fault's_middle_eV": {"r2SCAN": -0.006, "HSE06": -0.005, "PBEsol": -0.007}, "agreement": "Every method is within 0.01 of zero.", "sites": [{"height_ang": 1.42, "segregation_energy_eV": {"r2SCAN": -0.006, "HSE06": -0.005, "PBEsol": -0.007}, "r2SCAN": {"without_the_guest": {"stacking": "hexagonal", "neighbours_ang": "4 Cd at 2.841", "bader_charge_e": -0.62}, "neighbours_ang": "1 Cd at 3.095, 2 Cd at 3.101, 1 Cd at 3.108", "move_off_the_site_ang": 0.0, "bader_charge_e": -0.5, "gap_on_a_mesh_that_misses_the_band_edges_eV": 1.63}}, {"height_ang": -2.37, "segregation_energy_eV": {"r2SCAN": 0.004, "HSE06": 0.005, "PBEsol": 0.004}, "r2SCAN": {"without_the_guest": {"stacking": "cubic", "neighbours_ang": "4 Cd at 2.841", "bader_charge_e": -0.62}, "neighbours_ang": "3 Cd at 3.101, 1 Cd at 3.108", "move_off_the_site_ang": 0.0, "bader_charge_e": -0.5, "gap_on_a_mesh_that_misses_the_band_edges_eV": 1.62}}, {"height_ang": 5.21, "segregation_energy_eV": {"r2SCAN": 0.0}, "r2SCAN": {"without_the_guest": {"stacking": "cubic", "neighbours_ang": "4 Cd at 2.840", "bader_charge_e": -0.62}, "neighbours_ang": "3 Cd at 3.098, 1 Cd at 3.111", "move_off_the_site_ang": 0.01, "bader_charge_e": -0.5, "gap_on_a_mesh_that_misses_the_band_edges_eV": 1.63}}, {"height_ang": -6.16, "segregation_energy_eV": {"r2SCAN": 0.008}, "r2SCAN": {"without_the_guest": {"stacking": "cubic", "neighbours_ang": "4 Cd at 2.840", "bader_charge_e": -0.62}, "neighbours_ang": "3 Cd at 3.099, 1 Cd at 3.106", "move_off_the_site_ang": 0.0, "bader_charge_e": -0.5, "gap_on_a_mesh_that_misses_the_band_edges_eV": 1.62}}, {"height_ang": 8.99, "role": "the reference", "stands_at_eV": 0.0, "r2SCAN": {"without_the_guest": {"stacking": "cubic", "neighbours_ang": "4 Cd at 2.840", "bader_charge_e": -0.62}, "neighbours_ang": "3 Cd at 3.100, 1 Cd at 3.106", "move_off_the_site_ang": 0.0, "bader_charge_e": -0.5, "gap_on_a_mesh_that_misses_the_band_edges_eV": 1.63}}], "clean_fault_r2SCAN": {"energy_mJ_per_m2": 4.6, "expansion_along_the_normal_ang": 0.01, "volume_for_each_site_ang3": 35.27}, "perfect_crystal_r2SCAN": {"space_group": "F-43m (216)", "unstrained_cell_to_which_the_indices_refer": {"a_ang": 6.558, "b_ang": 6.558, "c_ang": 6.558, "alpha": 90.0, "beta": 90.0, "gamma": 90.0}, "bulk_modulus_at_fixed_shape_and_sites_GPa": 40, "unstrained_gap_eV": 1.17}, "structures_r2SCAN": {"about": "The atoms are those nearest the guest, in Å from it, with z along the fault's normal.", "cell_ang": [[13.911, -8.031, 0.0], [0.0, 16.063, 0.0], [0.0, 0.0, 37.88]], "at_a_height_of_1.42_ang": ["I 0.000 0.000 0.000", "Cd -2.527 1.460 1.032", "Cd -0.001 -2.924 1.034", "Cd 2.532 1.464 1.034", "Cd -0.001 0.000 -3.108", "Te 2.307 1.334 3.815", "Te 4.654 -0.026 -0.019", "Te -2.352 -4.016 -0.018", "Te -0.001 -2.664 3.816", "Te 2.351 -4.017 -0.019", "Te -4.654 -0.026 -0.019", "Te 2.302 4.046 -0.019", "Te -2.309 1.334 3.815", "Te -2.304 4.045 -0.018", "Te 2.346 1.355 -3.798", "Te 0.000 -2.710 -3.798", "Te -2.348 1.356 -3.797"], "at_the_reference": ["I 0.000 0.000 0.000", "Cd -2.528 1.460 1.038", "Cd 2.529 1.460 1.039", "Cd 0.000 -2.920 1.039", "Cd 0.000 0.000 -3.106", "Te 2.307 4.042 -0.018", "Te 4.654 -0.023 -0.018", "Te -2.347 -4.018 -0.018", "Te 2.347 -4.019 -0.018", "Te -4.654 -0.023 -0.018", "Te -2.307 4.042 -0.018", "Te 2.307 1.332 3.821", "Te 0.000 -2.665 3.821", "Te -2.308 1.332 3.820", "Te -2.347 -1.355 -3.791", "Te 2.347 -1.355 -3.791", "Te 0.000 2.710 -3.791"]}, "run_times": ["r²SCAN relaxation of the perfect crystal, in the DFT code (2 atoms): 9 s on 8 vCPUs (AMD EPYC).", "r²SCAN relaxation of a fault, with single points of it and of the perfect crystal, in the DFT code, 2 runs (20 to 36 atoms): 92 to 257 s each on 16 vCPUs (AMD EPYC).", "a search of a guest's sites and forms on the learned potential PET-MAD (240 atoms): 121 s on 16 vCPUs (AMD EPYC).", "r²SCAN runs of the wide cell without a guest, in the DFT code, 2 runs (240 atoms): 167 to 356 s each on 16 vCPUs (AMD EPYC, Intel Xeon).", "r²SCAN relaxation and single point of a guest at one site, in the DFT code, 4 runs (240 atoms): 624 to 1,041 s each on 32 vCPUs (AMD EPYC).", "r²SCAN relaxation and single point of a guest at one site, in the DFT code (240 atoms): 38 s on one H100.", "HSE06 single points on r²SCAN's structures, in the DFT code (240 atoms): 186 s on one H100.", "PBEsol search for the perfect crystal's volume, in the DFT code (2 atoms): 4 s on 8 vCPUs (AMD EPYC).", "PBEsol single points on r²SCAN's structures, in the DFT code, 3 runs (240 atoms): 420 to 545 s each on 16 vCPUs (Intel Xeon 6975P-C)."]}